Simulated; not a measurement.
{"formula": "Zr3Mn2Al6", "space_group": "Pmmn", "property": "Bader charges", "method": {"name": "r²SCAN, with Bader's analysis of the density", "program": "our DFT code", "known_error": "In our tests on over 100 crystals, our DFT code's and VASP's mean charges of an element differed by 0.01 e in the median, and by about 0.3 e at most, in perchlorates, where our DFT code's match a calculation with all the electrons."}, "notes": ["Sites are numbered by element in the order of the structure's list, and are given only where an element's atoms differ by 0.05 e or more.", "A range is over the atoms of one site, which the magnetic order or its distortion makes unlike.", "A Bader charge is not an oxidation state: in a salt it's usually smaller, and in an alloy it also counts how the atoms share the space.", "Our own script averages the atoms' charges, and gives any maximum of the density on a bond between two like atoms of a non-metal or metalloid to those atoms.", "Electrons between the atoms, as in an electride, count as an atom's unless the density has a maximum there.", "The remaining notes are on the crystal's structure and ground state.", "r²SCAN can give a metal moments that are too large, or that the real one lacks, and can choose the wrong order."], "caution": "The crystal's structure or ground state is in some doubt; see the notes after the results.", "structure": {"origin_choice": 2, "cell": {"a": 5.464, "b": 8.877, "c": 7.862}, "sites": [["Zr", "2a", 0.25, 0.25, 0.2254], ["Zr", "4e", 0.25, 0.5322, 0.646], ["Mn", "4c", 0, 0, 0], ["Al", "2a", 0.25, 0.25, 0.8633], ["Al", "2b", 0.25, 0.75, 0.9392], ["Al", "4e", 0.25, 0.569, 0.2634], ["Al", "4f", 0.0104, 0.25, 0.546]], "relaxed_in": "r²SCAN", "starting_structure": "a guess, made by putting other elements into another crystal's structure, and relaxing or resizing it with learned potentials"}, "values": {"mean_charges_e": {"Zr": 1.15, "Mn": -0.61, "Al": -0.37}, "charges_of_unlike_sites_e": {"Al1": -0.04, "Al2": {"from": -0.17, "to": -0.03}, "Al3": {"from": -0.27, "to": -0.16}, "Al4": {"from": -0.86, "to": -0.78}}, "mean_basin_volumes_Å3": {"Zr": 16.5, "Mn": 17.4, "Al": 17.7}}, "ground_state": {"method": "r²SCAN", "program": "our DFT code", "energy_above_hull_meV_per_atom": 58, "magnetic_order": "antiferromagnetic"}, "notes_on_the_results": {"notes": ["The remaining notes are on the crystal's structure and ground state.", "A non-collinear magnetic order, of which none was calculated, is likely to be lower.", "In its magnetic order, a distortion shifts atoms by up to 0.04 Å, which is averaged out in the structure that is given."]}, "run_times": {"this_property": ["Our DFT code, r²SCAN single point with Bader charges (44 atoms, 144 k-points, spin-polarised): 6.8 min on 16 vCPUs (Intel Xeon)."]}}